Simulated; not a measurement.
{"formula": "KGd2NbO6", "space_group": "C2/m", "property": "refractive index and optical absorption", "method": {"name": "r²SCAN by independent particles, moved to HSE06's gap, without excitons, local fields, phonons or spin–orbit coupling", "program": "dft", "known_error": "We have no test on magnets, and in our tests on 54 other crystals with direct gaps over 1.2 eV, it missed the refractive index measured below the gap by 3% on average."}, "notes": ["In a magnet one shift for all transitions is crude, and those within an ion's own shell, which colour many such crystals, are missing. r²SCAN misplaces the f levels of Gd, so the transitions from or to them are unreliable.", "The onsets share the error of HSE06's gap. In our tests on 35 oxides of early transition metals to which it gave over 4 eV, HSE06's gap was always wider than the measured one, mostly an edge of absorption, by 1.0 eV on average.", "Coordinates of k are in the reciprocal axes of the conventional cell.", "The remaining notes are on the crystal's structure and ground state.", "In a wide-gap oxide of Ti, V, Nb, Ta, Mo or W, the gap in r²SCAN is typically 0 to 15% below the measured edge of absorption, by our tests.", "r²SCAN can choose the wrong magnetic order, or give one to a crystal that really has none."], "structure": {"cell": {"a": 12.379, "b": 5.614, "c": 8.597, "beta": 105.76}, "sites": [["K", "4i", 0.1156, 0, 0.4775], ["Gd", "4i", 0.1283, 0, 0.9307], ["Gd", "4i", 0.4126, 0, 0.7993], ["Nb", "4i", 0.3408, 0, 0.2971], ["O", "4g", 0, 0.2501, 0], ["O", "4i", 0.328, 0, 0.5051], ["O", "8j", 0.0476, 0.2648, 0.7111], ["O", "8j", 0.2333, 0.2366, 0.1659]], "relaxed_in": "r²SCAN", "starting_structure": "a guess, made by putting other elements into another crystal's structure, and relaxing or resizing it with learned potentials"}, "values": {"refractive_index_at_long_wavelengths": 1.97, "electronic_permittivity": 3.9, "refractive_index_at_589_nm": 2.01, "refractive_index_at_589_nm_by_polarisation": {"nearly perpendicular to the ab plane": 2.0, "at 6° from a": 2.01, "along b": 2.02}, "birefringence_at_long_wavelengths": 0.017, "birefringence_at_589_nm": 0.02, "abbe_number": 39, "onset_of_direct_absorption_at_1_per_μm_eV": 5.6, "onset_above_band_gap_eV": 0.32, "onset_of_direct_absorption_at_10_per_μm_eV": 5.78, "direct_absorption_at_589_nm_per_μm": 0, "efficiency_of_an_ideal_solar_cell_0.5_μm_thick_by_direct_absorption_percent": 0.0}, "ground_state": {"method": "r²SCAN", "program": "dft", "energy_above_hull_meV_per_atom": 0, "magnetic_order": "antiferromagnetic"}, "notes_on_the_results": {"notes": ["Every transition is moved up by 1.22 eV, which makes the least direct gap 5.35 eV, as in HSE06. The band gap in HSE06 is 5.28 eV, and without phonons nothing is absorbed between the two.", "The transition across r²SCAN's least direct gap, at the zone-boundary point k = (0, 0, 0.5), is forbidden or nearly so: its Kane energy 2|p|²/m is under 0.01 eV. The first transition at that point whose mean Kane energy is 1 eV or more lies 0.59 eV higher.", "Some polarisation reaches 1 per μm at 5.56 eV, and at 5.76 eV all of them do, a spread of 0.20 eV. The first polarisation lies along b and the last at 6° from c, 90° apart.", "Up to 12 eV, the mean ε₂, smoothed by 0.1 eV, has peaks of 4.6 at 8.1 eV and 5.5 at 9.5 eV."]}, "run_times": {"this_property": ["HSE06 single point with band energies (20 atoms, 30 k-points, bands at 7 k-points, spin-polarised): 1.9 min on 16 vCPUs (Intel Xeon).", "r²SCAN single point with independent-particle optics (20 atoms, 162 k-points, 214 bands, k·p interpolation between the k-points, spin-polarised): 4.4 min on 16 vCPUs (Intel Xeon).", "r²SCAN single point with independent-particle optics (20 atoms, 162 k-points, 1 k-point for the optics, 94 empty bands, spin-polarised): 2.8 min on 16 vCPUs (Intel Xeon).", "Together these used 2.4 vCPU-hours."]}}